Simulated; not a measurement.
{"property": "nucleation of a metal on a surface: a small cluster, flat against heaped", "metal": "Mg", "atoms": 4, "substrate": "Cu(100)", "series": ["Mg clusters on Cu(100), by the number of atoms", "Clusters of 4 atoms on Cu(100), by the metal", "Clusters of 4 Mg atoms, by the substrate"], "slab": "The slab was cut from the bulk crystal, and its lowest 32 atoms are held. Its cell has 80 atoms.", "method": "Plane-wave PAW DFT, with a dipole correction, a 3×3 k-mesh and 0.15 eV of Gaussian smearing, from which the energies are extrapolated to none. r²SCAN+rVV10 (cutoff 450 eV) chose the structures. RPBE (420 eV) and PBEsol (420 eV) relaxed those again wherever they give a value, with no wider search. Each of these has its own lattice constant. In the DFT code each final energy had a search for lower electronic states with collinear spins, which doesn't try every magnetic order. There is no spin–orbit, zero-point or thermal term, and no vibrations were calculated. The free atom is in each method's lowest state, which needn't be the real atom's.", "search": "The learned potentials PET-MAD-S v1.6.0 and PET-OMat-S v1.0.0 (with D3) relaxed 216 random, grown and altered starts, and any that split or came within 4.3 Å of its periodic image was dropped. r²SCAN+rVV10 at 450 eV on a 2×2 k-mesh shifted off Γ began to relax 11 of their low structures, and went on with 5, of which 2 had the full settings. A potential also chose some of the relaxations' steps, but every structure here ends on DFT's own forces (at most 0.06 eV/Å, or 0.08 in the other relaxed methods).", "definitions": "A cluster is heaped if an atom sits on top of others, or stands over 1.2 Å above one and clearly further from the slab, so an upright one counts. Any other is called flat, and can be tilted, puckered or even three-dimensional. Either may be a saddle. One under which a bond of the slab has parted counts apart, as reacted. Reactions, alloying and defects weren't searched for. But for their difference, the energies are of the lower of flat and heaped, and a positive binding is a gain.", "known_errors": "This method missed our own marks against measurements. In r²SCAN+rVV10, dimers' binding on metals had a median error of 47% (0.09 eV; always guessing the measured median gives 34%), too strong in 6 of 14, with the right sign in 10 of 11 changes over 0.1 eV. Lone atoms' binding, nearly all on metals, had a median error of 26% (0.53 eV; always guessing the measured median gives 15%), too strong in 21 of 26, with the right sign in 48 of 62 changes over 0.1 eV. Whether the flat cluster of six is the lower gave the observed wetting in 50 of 59 pairs, and wrongly said 'wets' in 9 and 'does not wet' in 0, while guessing that metals alone are wetted gets 50. No nitride, silica or passivated face was among these. A search of twice the effort from another seed, on 25 random pairs of this sort, ended over 0.1 eV lower for 8 of 129 structures and as much higher for 1 (by at most 1.2 eV, or 11% of that one's binding against free atoms). It found 6 forms that the first hadn't, and missed 3. With a denser mesh (and a metal one layer thicker) or a wider sheet, the binding per atom of 12 clusters of four against free atoms moved by at most 0.09 eV (2%). Heaped less flat moved by at most 0.11 eV (10% of its mean size), but for one case whose new search missed the lowest heap, by 2.0 eV.", "doubts": ["Some of these results are doubtful; see the notes after them."], "energies_eV": {"binding per atom, against lone adatoms": {"r²SCAN+rVV10": 0.09, "RPBE": 0.11, "PBEsol": 0.08}, "binding of the last atom, against a lone adatom": {"r²SCAN+rVV10": 0.14, "RPBE": 0.18, "PBEsol": 0.14}, "energy per atom over the bulk metal": {"r²SCAN+rVV10": -0.32, "RPBE": -0.12, "PBEsol": -0.33}, "binding per atom, against free atoms": {"r²SCAN+rVV10": 2.13, "RPBE": 1.45, "PBEsol": 2.05}, "binding against two clusters, of 2 and 2 atoms": {"r²SCAN+rVV10": 0.09, "RPBE": 0.15, "PBEsol": 0.09}}, "agreement_on_the_sign": {"binding per atom, against lone adatoms": "all 3 methods agree"}, "forms_not_found": {"heaped": "Of the heaped structures that r²SCAN+rVV10 followed, 2 became flat."}, "structures_in_r²SCAN+rVV10": {"surface_cell_ang": [[10.07, 0.0], [0.0, 10.07]], "flat": {"shape": "planar", "raised_atoms": 0, "distances_between_neighbours_ang": [3.37, 3.37, 3.37, 3.38], "each_atom's_nearest_in_the_slab_ang": ["Cu 2.58, Cu 2.58, Cu 2.69, Cu 2.69", "Cu 2.58, Cu 2.58, Cu 2.69, Cu 2.69", "Cu 2.58, Cu 2.58, Cu 2.69, Cu 2.69", "Cu 2.58, Cu 2.58, Cu 2.69, Cu 2.69"], "heights_over_the_clean_slab's_highest_atom_but_H_ang": [1.96, 1.96, 1.96, 1.96], "largest_move_of_a_slab_atom_but_H_ang": 0.04, "bader_charge_e": 4.18, "atoms'_Hirshfeld_moments_muB": [0.0, 0.0, 0.0, 0.0], "moment_of_the_cell_muB": 0.0, "work_function_eV": 3.49, "binding_within_the_cluster_lifted_off_and_frozen_eV": 0.58, "binding_of_that_frozen_cluster_to_the_slab_eV": 7.95, "distance_to_its_periodic_image_ang": 5.3, "atoms_from_its_middle_ang": ["Mg -2.39 0.00 0.00", "Mg 2.39 0.00 0.00", "Mg 0.00 2.39 0.00", "Mg 0.00 -2.39 0.00"], "nearest_slab_atoms_ang": ["Cu -1.28 1.28 -1.95", "Cu -1.28 -1.28 -1.95", "Cu 1.28 -1.28 -1.95", "Cu 1.28 1.28 -1.95", "Cu -1.26 3.79 -1.92", "Cu -3.79 -1.26 -1.92", "Cu -1.26 -3.79 -1.92", "Cu -3.79 1.26 -1.92", "Cu 3.79 -1.26 -1.92", "Cu 3.79 1.26 -1.92", "Cu 1.26 -3.79 -1.92", "Cu 1.26 3.79 -1.92"]}}, "lone_adatom": {"binding_against_the_free_atom_eV": {"r²SCAN+rVV10": 2.04, "RPBE": 1.34, "PBEsol": 1.97}, "in_r²SCAN+rVV10": {"each_atom's_nearest_in_the_slab_ang": ["Cu 2.61, Cu 2.61, Cu 2.62, Cu 2.62"], "heights_over_the_clean_slab's_highest_atom_but_H_ang": [1.93], "largest_move_of_a_slab_atom_but_H_ang": 0.04, "bader_charge_e": 1.09, "atoms'_Hirshfeld_moments_muB": [0.0], "moment_of_the_cell_muB": 0.0, "work_function_eV": 4.04}}, "free_atom's_unpaired_electrons": {"r²SCAN+rVV10": 0.0, "RPBE": 0.0, "PBEsol": 0.0}, "bulk_metal_cohesive_energy_eV": {"r²SCAN+rVV10": 1.82, "RPBE": 1.33, "PBEsol": 1.72}, "clean_slab_in_r²SCAN+rVV10": {"work_function_eV": 4.6}, "other_runs": "Those of the lone adatom, the clean slab and the other references are in this pair's record of two atoms, and each smaller cluster's in its own.", "notes_on_the_results": {"doubts": ["The program questioned the state or energy of the heaped cluster of 3 in r²SCAN+rVV10 (density_in_vacuum), the heaped cluster of 3 in RPBE (density_in_vacuum) and the heaped cluster of 3 in PBEsol (density_in_vacuum)."]}, "run_times": ["search for a cluster's structures on the learned potential PET-MAD-S v1.6.0 (84 atoms): 747 s on 8 vCPUs (AMD EPYC).", "search for a cluster's structures on the learned potential PET-OMat-S v1.0.0 (84 atoms): 304 s on 8 vCPUs (AMD EPYC).", "r²SCAN+rVV10 points of a first look at a cluster (first steps chosen on PET-MAD-S v1.6.0, corrected to them), in the DFT code, 6 runs (84 atoms): 18 to 19 s each on one H100.", "r²SCAN+rVV10 points of a first look at a cluster (first steps chosen on PET-OMat-S v1.0.0, corrected to them), in the DFT code, 5 runs (84 atoms): 16 to 19 s each on one H100.", "r²SCAN+rVV10 points that relax a cluster (first steps chosen on PET-OMat-S v1.0.0, corrected to them), in the DFT code (84 atoms): 31 s on one H100.", "r²SCAN+rVV10 points that relax a cluster, with the search for lower states (first steps chosen on PET-OMat-S v1.0.0, corrected to them), in the DFT code, 2 runs (84 atoms): 40 to 41 s each on one H100.", "RPBE points that relax a cluster, with the search for lower states (first steps chosen on PET-OMat-S v1.0.0, corrected to them), in the DFT code (84 atoms): 32 s on one H100.", "PBEsol points that relax a cluster, with the search for lower states (first steps chosen on PET-OMat-S v1.0.0, corrected to them), in the DFT code (84 atoms): 24 s on one H100.", "r²SCAN+rVV10 single points of a cluster lifted off its slab, with the search for lower states, in the DFT code (4 atoms): 14 s on one H100."]}